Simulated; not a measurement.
{"series": "Pairs of Ti on a site of Si with a defect on a site of Si in 4H-SiC, at the charge 0", "what_changes": "the partner", "about": "These values are gathered from the members' own records, and the series may have further members that aren't given here. A pair of members is compared in the methods that have both. The methods disagree on it if two put it in opposite orders, each by more than any stated margin, and it's otherwise too close to tell if one is within that margin. Signs are counted likewise. A percentage is null where the mean size is within the margin. Agreement between methods doesn't show that they're right.", "quantities": [{"quantity": "the relaxation volume, in Å³", "methods_and_checks": ["Plane-wave PAW DFT, from supercells' stresses, with each method on its own lattice. Against measurements, and as a share of their mean size, HSE06 missed the volumes of 12 dopants in Si, Ge, GaAs and diamond by 20% on average, the pressure shifts of 16 levels in Si, Ge, GaAs and InP by 19%, and the traceless dipoles of 6 defects in Si and diamond by 26%, with every clear sign right. Most of those levels' shifts are largely the band's own. No other host was checked, and so no oxide or nitride."], "members": [{"member": "As on a site of Si", "HSE06": 9.0, "DD-r²SCAN": 9.1, "r²SCAN": 9.1}, {"member": "Be on a site of Si", "HSE06": 4.0, "DD-r²SCAN": 4.4, "r²SCAN": 4.0}, {"member": "C on a site of Si", "HSE06": -5.1, "DD-r²SCAN": -4.8, "r²SCAN": -4.7}, {"member": "Mg on a site of Si", "HSE06": 12.8, "DD-r²SCAN": 12.8, "r²SCAN": 12.8}, {"member": "P on a site of Si", "HSE06": 4.5, "DD-r²SCAN": 4.6, "r²SCAN": 4.4}], "agreement": {"margin": 0.7, "all methods": {"on_each_member's_sign": {"agree": 5, "disagree": 0}, "on_each_pair's_order": {"agree": 9, "disagree": 0, "too_close_to_tell": 1}}, "DD-r²SCAN against HSE06": {"on_each_member's_sign": {"agree": 5, "disagree": 0}, "on_each_pair's_order": {"agree": 9, "disagree": 0, "too_close_to_tell": 1}, "mean_difference": 0.18, "mean_absolute_difference_as_percent_of_the_mean_size": 2.5, "mean_absolute_difference_in_changes_between_members_as_percent_of_their_mean_size": 2.5}, "r²SCAN against HSE06": {"on_each_member's_sign": {"agree": 5, "disagree": 0}, "on_each_pair's_order": {"agree": 9, "disagree": 0, "too_close_to_tell": 1}, "mean_difference": 0.08, "mean_absolute_difference_as_percent_of_the_mean_size": 1.7, "mean_absolute_difference_in_changes_between_members_as_percent_of_their_mean_size": 2.7}}}]}